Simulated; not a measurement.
{"formula": "Ra3Hf2O7", "space_group": "I4/mmm", "property": "orbital make-up of the electronic states", "method": {"name": "r²SCAN, with Löwdin's projections of the states", "program": "our DFT code", "known_error": "In our tests on 61 crystals, our DFT code and VASP agreed within 0.05 eV on a centre and 1 point on a share nine times in ten, but another choice of orbitals often changes a share by 10 to 60% of itself, and typically moves a centre by 0.1 eV, or by 0.3 for an early metal's d and 0.7 for a metal's p."}, "notes": ["Our DFT code projects the states on free atoms' orbitals, made orthogonal by Löwdin's method, and our own script averages over energy, so counts and shares are approximate.", "A shell's centre is the mean energy of the middle 80% of its filled states, over all its element's atoms, and its marks are the means around their 10% and 90% points. Its count includes its share of the bonds, so a formally empty shell has one too.", "What a shell has below the lowest energy that is counted, as in the 2s bands of N, O and F, is left out, so its count can be short.", "Energies are from the valence-band top, and states are counted down to −12 eV. A shell may have gaps between its marks, so its centre is a mean and needn't be a level. Weight in a distant band can pull a mark far out, and the centre too.", "The shares of the highest filled and the lowest empty state are means over any states that are degenerate with them. Those within 0.3 eV can differ, since a flatter band nearby can outweigh that state.", "The rest of the states lies in shells that aren't named, such as most elements' outer s, or in no orbital, as between the atoms. Most metals' empty p shells aren't projected on, so their neighbours' counts and shares take in part of that weight.", "The empty d shell of Ra is projected on for the shares, and not for the counts.", "The d shell of Ra is wide enough to take in part of the neighbours' states, so its weight in the filled states can be too high.", "These states are calculated without spin–orbit coupling, which would split Hf 5d.", "The remaining notes are on the crystal's structure and ground state.", "Nearly all the compounds of Ra from which the hull is built are copies of like elements' compounds, so a missing competing phase is likelier than usual.", "The gap in r²SCAN is typically 20 to 30% too narrow, by our tests."], "structure": {"cell": {"a": 4.215, "c": 22.389}, "sites": [["Ra", "2a", 0, 0, 0], ["Ra", "4e", 0, 0, 0.1856], ["Hf", "4e", 0, 0, 0.4046], ["O", "2b", 0, 0, 0.5], ["O", "4e", 0, 0, 0.312], ["O", "8g", 0, 0.5, 0.095]], "relaxed_in": "r²SCAN", "starting_structure": "a guess, made by putting other elements into another crystal's structure, with its cell estimated from like compounds, by learned potentials and a fit to DFT's volumes"}, "values": {"filled_shells": {"Hf 5d": {"electrons_per_atom": 1.8, "centre_eV": -2.59, "lower_mark_eV": -5.6, "upper_mark_eV": -1.4}, "O 2p": {"electrons_per_atom": 5.2, "centre_eV": -1.52, "lower_mark_eV": -3.4, "upper_mark_eV": -0.3}}, "shares_within_0.3_eV_of_the_valence_band_top_percent": {"O 2p": 93, "Ra 6d": 2, "Hf 5d": 1, "the rest": 4}, "shares_within_0.3_eV_of_the_conduction_band_bottom_percent": {"Ra 6d": 53, "Hf 5d": 41, "O 2p": 2, "the rest": 4}, "shares_of_the_highest_filled_state_percent": {"O 2p": 94, "Ra 6d": 1, "the rest": 5}, "shares_of_the_lowest_empty_state_percent": {"Hf 5d": 89, "Ra 6d": 10, "the rest": 1}}, "ground_state": {"method": "r²SCAN", "program": "our DFT code", "energy_above_hull_meV_per_atom": 0, "magnetic_order": "none"}, "run_times": {"this_property": ["Our DFT code, r²SCAN single point with density of states, 2 runs (12 atoms, 6×6×6 k-mesh, 14×14×14 k-mesh for the density of states): 46 to 52 s each on 16 vCPUs (Intel Xeon).", "Of these, the runs added for the analysis of the shells (methods run: r²SCAN) used 14 vCPU-minutes.", "Of these, the runs added for the analysis of the band edges (methods run: r²SCAN) used 12 vCPU-minutes.", "A calculation may also rest on runs that weren't added for it."]}}